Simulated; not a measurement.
{"material": "Pm-3m Ti₃AlC(100) on Fm-3m GeTe(100)", "family": "metals on semiconductors and insulators", "design": {"substrate": "GeTe Fm-3m", "film": "Ti3AlC", "fit": 1}, "method": "One abrupt interface between two stoichiometric slabs in vacuum, at 0 K, with the film strained to the substrate. Indices are on the axes of each space group's standard setting. Each crystal was relaxed beforehand in r²SCAN+rVV10 in VASP. The learned potential PET-MAD ranked its faces and endings, and with D3 chose the arrangement, and but for magnetic metals and some other magnets set the film's thinning and inner displacements and each slab's far face, which DFT holds as they are. r²SCAN+rVV10 in our DFT code (PAW, 480 eV, dipole correction) relaxed up to 6 Å on each side of the interface, and the same atoms of each slab alone, for up to three pairs of endings. The values are those of the pair with the highest work of separation less the cost of its two cuts, which is the potential's less what the bare slabs gain in DFT. Band edges are those of the unstrained bulk crystals in HSE06, plus any spin–orbit shift from r²SCAN in VASP, lined up by the atoms' potentials in each slab's middle, and followed to the interface along any field there.", "check_against_measurements": {"summary": "The barriers were compared with published measurements on 249 pairs, whatever face was measured and with a pair's two barriers related by its measured gap, and were 0.45 eV off for electrons and 0.53 for holes (root mean square), with the largest misses on wide gaps. Their differences between two substrates under one metal beat predicting none, though for electrons only narrowly without the gaps of over 5 eV, but those between two metals on one substrate didn't: they were 0.44 eV off against 0.38, though 70% of those measured at 0.2 eV or more had the right sign. The works were compared with those of 62 pairs, mostly from liquid drops on ceramics or glass and then raised by 28% (the median by which the solid metals' calculated surface energies exceed their liquids' measured surface tensions), and were 0.76 J/m² too high on average, most of all on nitrides, SiC and diamond, and their differences were worse than predicting none (1.04 against 0.54 J/m²). The dipole is unchecked. Where two metals' barriers were calculated to differ by 0.65 eV or more, the measured difference was typically a third of that, so a ranking of metals is the calculation's, and may not hold in real contacts. The 25 electron barriers that were calculated at 0.6 eV or less, with 1.5 eV or more for holes, were 0.5 eV too low on average. About a fifth of the library was added after this comparison: most of its magnets, ordered alloys and semimetals, every crystal of over 24 atoms, and those with Pr, Nd or a noble gas. Eleven electron barriers with those metals, seven of them Cr's, were then 0.77 eV off, or 0.43 without Cr on BN, which was 2.2 eV too low. Three more were stopped unfinished.", "properties": {"electron barrier": {"bar": "missed, with an error in a change of substrate of 0.63 eV, against a bar of 0.40 and 1.31 for predicting no change", "least_change_taken_as_resolved": "0.65 eV"}, "hole barrier": {"bar": "missed, with an error in a change of substrate of 0.80 eV, against a bar of 0.40 and 1.71 for predicting no change", "least_change_taken_as_resolved": "0.8 eV"}}, "failed": {"a barrier's change between two metals on one substrate": "an error of 0.44 eV, against a bar of 0.40 and 0.38 for predicting no change", "work of separation": "an error in a change of 1.04 J/m², against a bar of 0.45 and 0.54 for predicting no change"}}, "known_limit": "Against measurements of liquid metals on crystals with a gap, this method's works of separation did worse than predicting no change. They are those of ideal, clean faces, and can be many times the measured ones, above all on diamond, SiC and nitrides. Our DFT code often warns that a k-mesh, which is shifted off Γ, lacks the crystal's symmetry. For 107 bulk crystals with that warning, the HSE06 gaps were within 0.1 eV of VASP's. Its effect on the slabs is untested.", "warnings": ["Spin–orbit coupling may close or invert GeTe's gap, which these edges don't allow for, so they may be out by a few tenths of an eV.", "Nothing tests how far the two crystals would react in time, or whether this interface could be grown. Other faces, endings or oxygen contents can give very different values."], "caution": "Some of these results are doubtful; see the notes after them.", "substrate": {"formula": "GeTe", "space_group": "Fm-3m", "lattice_lengths_A": [5.945, 5.945, 5.945], "face": "(100)", "cells_in_the_ending": 1, "outer_planes_before_relaxing": "GeTe, GeTe at 3.0 Å", "on_the_relaxed_bare_face": "each element's outermost atom lies at a depth of 0.0 Å for Te and 0.2 Å for Ge", "hse06_gap_eV": 0.28, "r2scan_rvv10_gap_without_spin_orbit_coupling_eV": 0.12, "spin_orbit_coupling_included": true, "bare_ionisation_energy_eV": 4.28, "bare_electron_affinity_eV": 4.0}, "film": {"formula": "Ti3AlC", "space_group": "Pm-3m", "lattice_lengths_A": [4.163, 4.163, 4.163], "face": "(100)", "cells_in_the_ending": 1, "outer_planes_before_relaxing": "Ti₂C, TiAl at 2.1 Å", "on_the_relaxed_bare_face": "each element's outermost atom lies at a depth of 0.0 Å for C, 0.3 Å for Ti and 2.2 Å for Al", "note": "The lattice lengths are the unstrained crystal's, and the bare levels the strained film's.", "bare_work_function_eV": 4.37}, "fit": "1 cell of Ti₃AlC(100) on 1 of GeTe(100), with [001] along [011], in 17.7 Å² and 31 atoms; the film is strained by +1.0% and +1.0% in the plane and −0.4% along its normal", "values": {"electron_barrier_eV": -0.03, "hole_barrier_eV": 0.31, "work_of_separation_J_per_m2": 1.99, "shortest_distance_across_A": 2.0, "interface_dipole_eV": 0.4}, "standard_errors": {"electron_barrier_eV": 0.2, "hole_barrier_eV": 0.2, "interface_dipole_eV": 0.2}, "definitions": {"electron_barrier_eV": "The substrate's conduction edge less the Fermi level.", "hole_barrier_eV": "The Fermi level less the substrate's valence edge.", "work_of_separation_J_per_m2": "The energy to part the interface into two relaxed slabs, with the film still strained.", "shortest_distance_across_A": "The shortest distance between an atom of the substrate and one of the film.", "interface_dipole_eV": "How far joining raises the film's levels against the substrate's, from where a common vacuum level puts them.", "standard_errors": "Rough allowances for tied endings, a field in a slab, charge in r²SCAN's bands or a semimetal's gap on the k-mesh. They aren't statistical, and leave out the method's own error."}, "search": ["the learned potential PET-MAD, with D3's dispersion, relaxed 32 placings of 2 pairs of endings, and has a work of separation of 2.54 J/m² for this one", "GeTe ends, before relaxing and in one cell of its face, in GeTe, GeTe at 3.0 Å", "Ti₃AlC ends, before relaxing and in one cell of its face, in Ti₂C, TiAl at 2.1 Å"], "other_endings": ["in the same DFT with Ti₃AlC ending in TiAl, Ti₂C at 2.1 Å, which ranks 0.19 J/m² behind: electron barrier 0.44 eV, hole barrier −0.15 eV, dipole −0.73 eV and work of separation 1.80 J/m², with a bare work function of 3.71 eV for Ti₃AlC and Al–Ge nearest across (its joined cell's furthest atom, of Ge, moved 0.54 Å; less sure, for charge in r²SCAN's own bands and a negative barrier)"], "bonding": "shortest distance across 2.00 Å (C–Ge, the film's atom first); contacts within 1.17 times their covalent radii and 0.7 Å of both atoms' shortest: C–Ge 5.7 per nm² at 2.00 Å, Ti–Te 22.6 per nm² at 2.98 Å", "structure": {"cell_A": [[4.204, 0.0, 0.0], [0.0, 4.204, 0.0], [0.0, 0.0, 48.0]], "symbols": "Ge Te Ge Te Ge Te Ge Te Ge Te Ge Te Ge Te Ge Te Ti Al Ti Ti C Ti Al Ti Ti C Ti Al Ti Ti C", "substrate_atoms": 16, "positions_from_the_learned_potential_A": [[2.1, 2.27, 7.42], [0.0, 4.08, 7.25], [4.2, 0.09, 10.08], [2.1, 2.0, 10.2], [2.1, 2.1, 13.22], [0.0, 0.0, 13.22], [0.0, 0.0, 16.2], [2.1, 2.1, 16.2], [2.1, 2.1, 19.17], [0.0, 0.0, 19.17], [0.0, 0.0, 22.14], [2.1, 2.1, 22.14], [2.11, 2.32, 24.94], [0.0, 4.14, 25.05], [2.11, 4.15, 28.47], [0.01, 2.04, 28.51], [2.12, 4.14, 40.75], [0.02, 2.04, 40.66], [2.12, 2.04, 38.74], [0.01, 4.14, 38.74], [2.11, 4.14, 38.75], [2.12, 4.14, 36.69], [0.01, 2.05, 36.68], [2.12, 2.04, 34.63], [0.01, 4.14, 34.63], [2.11, 4.14, 34.63], [2.11, 4.14, 32.59], [0.01, 2.04, 32.58], [2.11, 2.04, 30.58], [0.01, 4.14, 30.57], [2.11, 4.14, 30.49]], "relaxed_positions_A": [[2.1, 2.27, 7.42], [0.0, 4.08, 7.25], [4.2, 0.09, 10.08], [2.1, 2.0, 10.2], [2.1, 2.1, 13.22], [0.0, 0.0, 13.22], [0.0, 0.0, 16.2], [2.1, 2.1, 16.2], [2.1, 2.1, 19.17], [0.0, 0.0, 19.17], [0.0, 0.0, 22.14], [2.1, 2.1, 22.14], [2.11, 2.33, 24.91], [0.0, 4.21, 24.99], [2.11, 4.15, 28.43], [0.01, 2.04, 28.49], [2.11, 4.14, 40.76], [0.01, 2.04, 40.67], [2.12, 2.04, 38.75], [0.01, 4.14, 38.75], [2.11, 4.14, 38.76], [2.11, 4.14, 36.7], [0.01, 2.04, 36.69], [2.11, 2.04, 34.63], [0.01, 4.14, 34.64], [2.11, 4.14, 34.62], [2.11, 4.14, 32.55], [0.01, 2.04, 32.59], [2.11, 2.04, 30.61], [0.01, 4.14, 30.6], [2.11, 4.14, 30.43]], "largest_force_eV_per_A": 0.034}, "notes_on_the_results": {"warnings": ["The Fermi level has reached r²SCAN's own conduction band, whose carriers hold it back, so the barriers are less sure. The edges are read just behind the relaxed atoms.", "A negative barrier's size isn't reliable, since the edges were corrected after the charge had settled, and the k-mesh misses the band's extremum. It means that there is little or no barrier, and that the other is about the gap.", "The joined cell has rearranged, moving an atom of Te in GeTe by 2.1 Å, and another search could end elsewhere."]}, "run_times": ["structure search with the learned potential PET-MAD and D3 (31 atoms): 103 s on 16 vCPUs (Intel Xeon).", "r²SCAN+rVV10 potentials and edges of a bulk crystal in our DFT code (2 atoms): 3 s on 16 vCPUs (AMD EPYC).", "HSE06 band edges of a bulk crystal in our DFT code (2 atoms): 5 s on 16 vCPUs (AMD EPYC).", "r²SCAN+rVV10 relaxation of a slab in our DFT code, 5 runs (15 to 31 atoms): 29 to 120 s each on 16 vCPUs (AMD EPYC, Intel Xeon).", "r²SCAN+rVV10 single point of a slab in our DFT code, 5 runs (15 to 31 atoms): 9 to 69 s each on 16 vCPUs (AMD EPYC, Intel Xeon)."]}